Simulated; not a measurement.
{"title": "Ordered monolayers of R–PO(OH)₂ (R = phenyl) on bare Ru(0001)", "method": "Plane-wave PAW DFT in VASP 6.6.1, at 0 K with no vibrations. rev-vdW-DF2 relaxed the structures, and r²SCAN+rVV10, optB88-vdW and BEEF-vdW are single points on those. The three vdW-DFs use VASP's recommended PAW datasets at 500 eV, and r²SCAN+rVV10 harder ones at 600 eV. The single points have real-space projectors, a dipole correction and on a metal a finer mesh of k-points than the relaxations. Smearing is Gaussian, of 0.15 eV on a metal and otherwise 0.03, and energies are extrapolated to none. At each density, rigid molecules with extended chains were packed from random starts, the learned potential PET-MAD-S with D3 relaxed and varied the best of those, and DFT relaxed the lowest few. The free molecule is the lowest of up to four conformers, with its chain extended. Further searches started with a ring lying flat on the face, and at each density also with an upright molecule beside it. That one had to stay bound to the face.", "known_errors": "This kind of calculation missed our marks against measured monolayers, each of which was compared at its measured density, or else at the one with the lowest energy per molecule. For 33 layers the change of work function was off by 0.5 to 0.6 eV (69 to 87%, by the functional), mostly too negative, which is about as poor as guessing one value. Only 8 of those were measured from a clean face, and there rev-vdW-DF2 was off by 0.4 eV (56%). The tilts of 22 were off by 23° (109%), mostly too large. The thicknesses of 13 were off by 18%, and the densities of 18 by 19%, both mostly too small. The energies are unchecked. A second, harder search of 55 random layers found a packing over 0.1 eV lower for 3 of them, by up to 0.3 eV (16%). It moved their changes of work function, which depend strongly on the packing, by about 0.14 eV (12%) on average, and by up to 1.6 eV. Finer k-points moved 16 layers' energies by at most 0.02 eV (0.3% on average). The layer is a perfect crystal with at most three molecules in its cell, on a flat face. So small a cell can space the heads unevenly, which overstates a layer's crowding. A real layer has disordered chains, domains and pinholes, and may rebuild the face, as thiolates do on Cu, Ag and Au by binding adatoms. The search started from the stated form of the head, with acidic protons free to move, so another form may be lower. No barrier to forming the layer, or to its falling apart, was calculated. The energies leave out the entropy that a gas loses on binding, and any solvent, so they don't by themselves say which density forms. ", "face": {"name": "bare Ru(0001)", "made": "The slab was cut from the bulk crystal, with 4 atomic layers. The lowest 2 are held at the bulk's places. It keeps the lattice constants of r²SCAN+rVV10, and was relaxed again in each layer's own cell."}, "molecule": {"formula": "C₆H₇O₃P", "smiles": "OP(=O)(O)c1ccccc1", "R": "phenyl"}, "equation": "R–PO(OH)₂ → RPO₃* + H₂", "notation": "* marks what is on the face, and a negative energy is downhill from the clean face and the gas. A tilt is from the face's normal, and the thickness runs from the clean face's highest atom to each molecule's highest, both other than H, and is averaged over the cell's molecules. The change of work function is that of the vacuum level over the face, against that under the slab.", "layers": [{"molecules_per_nm²": 4.54, "area_per_molecule_Å²": 22.0, "molecules_in_the_cell": 2, "k_points": "5×9", "energy_of_the_equation_per_molecule_eV": {"rev-vdW-DF2": -2.27, "r²SCAN+rVV10": -2.52, "optB88-vdW": -2.48, "BEEF-vdW": -1.56}, "energy_per_area_in_rev-vdW-DF2_eV_per_nm²": -10.3, "change_of_work_function_eV": {"rev-vdW-DF2": -1.37, "r²SCAN+rVV10": -1.24, "optB88-vdW": -1.29, "BEEF-vdW": -1.13}, "work_function_of_the_clean_slab_eV": {"rev-vdW-DF2": 5.33, "r²SCAN+rVV10": 5.16, "optB88-vdW": 5.32, "BEEF-vdW": 5.23}, "tilt_of_each_tail_degrees": [1, 1], "thickness_Å": 7.1, "each_molecule's_bonds_to_the_face_Å": ["O–Ru 2.03, O–Ru 2.04, O–Ru 2.04", "O–Ru 2.03, O–Ru 2.04, O–Ru 2.04"], "packings_relaxed_with_the_potential": 80, "DFT's_other_packings_above_it_eV_per_molecule": [0.02, 0.18]}, {"molecules_per_nm²": 3.97, "area_per_molecule_Å²": 25.2, "molecules_in_the_cell": 2, "k_points": "5×8", "energy_of_the_equation_per_molecule_eV": {"rev-vdW-DF2": -2.32, "r²SCAN+rVV10": -2.56, "optB88-vdW": -2.52, "BEEF-vdW": -1.81}, "energy_per_area_in_rev-vdW-DF2_eV_per_nm²": -9.2, "change_of_work_function_eV": {"rev-vdW-DF2": -1.34, "r²SCAN+rVV10": -1.22, "optB88-vdW": -1.27, "BEEF-vdW": -1.08}, "work_function_of_the_clean_slab_eV": {"rev-vdW-DF2": 5.34, "r²SCAN+rVV10": 5.17, "optB88-vdW": 5.32, "BEEF-vdW": 5.24}, "tilt_of_each_tail_degrees": [2, 2], "thickness_Å": 7.1, "each_molecule's_bonds_to_the_face_Å": ["O–Ru 2.04, O–Ru 2.04, O–Ru 2.05", "O–Ru 2.04, O–Ru 2.05, O–Ru 2.05"], "packings_relaxed_with_the_potential": 80, "DFT's_other_packings_above_it_eV_per_molecule": [0.04, 0.07]}, {"molecules_per_nm²": 3.17, "area_per_molecule_Å²": 31.5, "molecules_in_the_cell": 2, "k_points": "4×8", "energy_of_the_equation_per_molecule_eV": {"rev-vdW-DF2": -2.41, "r²SCAN+rVV10": -2.68, "optB88-vdW": -2.4, "BEEF-vdW": -1.33}, "energy_per_area_in_rev-vdW-DF2_eV_per_nm²": -7.7, "change_of_work_function_eV": {"rev-vdW-DF2": -0.12, "r²SCAN+rVV10": 0.0, "optB88-vdW": -0.06, "BEEF-vdW": 0.11}, "work_function_of_the_clean_slab_eV": {"rev-vdW-DF2": 5.36, "r²SCAN+rVV10": 5.18, "optB88-vdW": 5.33, "BEEF-vdW": 5.24}, "tilt_of_each_tail_degrees": [91, 8], "thickness_Å": 5.6, "each_molecule's_bonds_to_the_face_Å": ["O–Ru 2.00, O–Ru 2.00, C–Ru 2.15, C–Ru 2.16, C–Ru 2.20, C–Ru 2.35, C–Ru 2.44, C–Ru 2.54, C–Ru 2.60, C–Ru 2.62", "O–Ru 2.01, O–Ru 2.03, O–Ru 2.10"], "packings_relaxed_with_the_potential": 55, "doubts": ["Some of these results are doubtful; see the notes after them."], "notes_on_the_results": {"doubts": ["A ring has leant over, and binds the metal through its own carbons, so its values are unlike an upright layer's, which in BEEF-vdW is often the lower."]}}], "between_the_densities": {"molecules_per_nm²_with_the_lowest_energy_per_molecule": {"rev-vdW-DF2": 3.17, "r²SCAN+rVV10": 3.17, "optB88-vdW": 3.97, "BEEF-vdW": 3.97}, "one_density_is_within_0.05_eV_of_the_lowest_in_every_method": false, "energy_of_each_added_molecule_eV": {"from 3.17 to 3.97 per nm²": {"rev-vdW-DF2": -2.0, "r²SCAN+rVV10": -2.1, "optB88-vdW": -3.0, "BEEF-vdW": -3.7}, "from 3.97 to 4.54 per nm²": {"rev-vdW-DF2": -1.9, "r²SCAN+rVV10": -2.2, "optB88-vdW": -2.2, "BEEF-vdW": 0.1}}, "note": "An added molecule's energy is a small difference between two layers, which magnifies their errors several times."}, "structure_of_one_layer": {"molecules_per_nm²": 4.54, "cell_Å": [[-9.44, 2.336, 0.0], [0.0, -4.671, 0.0], [0.0, 0.0, 30.0]], "atoms_Å": ["Ru -6.74 -0.78 1.00 held", "Ru -5.39 -1.56 3.13 held", "Ru -6.74 -0.78 5.26", "Ru -5.41 -1.57 7.32", "Ru -8.09 1.56 1.00 held", "Ru -6.74 0.78 3.13 held", "Ru -8.09 1.56 5.27", "Ru -6.74 0.78 7.30", "Ru -4.05 -0.78 1.00 held", "Ru -2.70 -1.56 3.13 held", "Ru -4.04 -0.78 5.27", "Ru -2.70 -1.56 7.35", "Ru -5.39 -3.11 1.00 held", "Ru -4.05 0.78 3.13 held", "Ru -5.39 -3.11 5.27", "Ru -4.05 0.78 7.33", "Ru -1.35 -0.78 1.00 held", "Ru 0.00 -1.56 3.13 held", "Ru -1.35 -0.78 5.27", "Ru 0.01 -1.55 7.33", "Ru -2.70 -3.11 1.00 held", "Ru -1.35 -3.89 3.13 held", "Ru -2.69 -3.11 5.27", "Ru -1.34 -3.89 7.35", "Ru 0.00 -3.11 1.00 held", "Ru -8.09 -1.56 3.13 held", "Ru -0.00 -3.12 5.27", "Ru -8.07 -1.57 7.32", "O -9.33 0.70 9.36", "P -9.36 -0.78 9.85", "O -8.08 -1.51 9.35", "O -10.65 -1.49 9.38", "C -9.32 -0.77 11.64", "C -8.52 -1.68 12.34", "C -8.50 -1.65 13.73", "C -9.29 -0.73 14.43", "C -10.10 0.17 13.73", "C -10.12 0.15 12.34", "H -7.91 -2.40 11.78", "H -7.89 -2.37 14.28", "H -9.28 -0.72 15.52", "H -10.71 0.89 14.27", "H -10.74 0.86 11.78", "O -4.15 0.69 9.36", "P -4.12 -0.78 9.85", "O -2.82 -1.49 9.38", "O -5.40 -1.51 9.35", "C -4.15 -0.77 11.64", "C -4.96 -1.68 12.34", "C -4.97 -1.65 13.74", "C -4.18 -0.74 14.43", "C -3.37 0.16 13.73", "C -3.35 0.15 12.33", "H -5.56 -2.40 11.79", "H -5.58 -2.37 14.29", "H -4.19 -0.72 15.52", "H -2.75 0.89 14.26", "H -2.74 0.86 11.78"]}, "run_times": ["rev-vdW-DF2 relaxation of a molecule in VASP, with the learned potential PET-MAD-S choosing the steps, 2 runs (17 atoms): 363 to 450 s each on 32 vCPUs (AMD EPYC, Intel Xeon).", "single points of a molecule in VASP, in rev-vdW-DF2, optB88-vdW, BEEF-vdW (17 atoms): 207 s on 32 vCPUs (Intel Xeon).", "single points of a molecule in VASP, in r²SCAN+rVV10 (17 atoms): 248 s on 32 vCPUs (AMD EPYC).", "rev-vdW-DF2 relaxation of a molecule in VASP, with the learned potential PET-MAD-S choosing the steps (2 atoms): 160 s on 8 vCPUs (AMD EPYC).", "single points of a molecule in VASP, in rev-vdW-DF2, optB88-vdW, BEEF-vdW (2 atoms): 206 s on 8 vCPUs (AMD EPYC).", "single points of a molecule in VASP, in r²SCAN+rVV10 (2 atoms): 183 s on 8 vCPUs (AMD EPYC).", "search over packings with the learned potential PET-MAD-S and D3, 5 runs (58 to 70 atoms): 183 to 578 s each on 32 vCPUs (AMD EPYC).", "rev-vdW-DF2 relaxation in VASP, with the learned potential PET-MAD-S choosing the steps, 7 runs (58 to 70 atoms): 1,191 to 4,173 s each on 32 vCPUs (AMD EPYC, Intel Xeon).", "rev-vdW-DF2 relaxation in VASP, with the learned potential PET-MAD-S choosing the steps, 12 runs (20 to 40 atoms): 977 to 5,004 s each on 16 vCPUs (AMD EPYC, Intel Xeon).", "single points in VASP, in rev-vdW-DF2, optB88-vdW, BEEF-vdW, 6 runs (58 to 70 atoms): 2,165 to 4,072 s each on 32 vCPUs (AMD EPYC, Intel Xeon).", "single points in VASP, in rev-vdW-DF2, optB88-vdW, BEEF-vdW, 6 runs (28 to 40 atoms): 2,491 to 6,681 s each on 16 vCPUs (AMD EPYC, Intel Xeon).", "single points in VASP, in r²SCAN+rVV10, 6 runs (28 to 70 atoms): 3,014 to 8,354 s each on 32 vCPUs (AMD EPYC, Intel Xeon).", "single points in VASP, in rev-vdW-DF2, with spin, 3 runs (58 to 70 atoms): 873 to 1,268 s each on 32 vCPUs (AMD EPYC, Intel Xeon).", "search over packings with the learned potential PET-MAD-S and D3, 2 runs (35 atoms): 158 to 212 s each on 16 vCPUs (AMD EPYC)."]}